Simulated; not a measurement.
{"material": "R3m BaTiO₃(11-20) on Ama2 Sr₂SnS₄(010)", "family": "junctions of semiconductors and insulators", "design": {"substrate": "Sr2SnS4", "film": "BaTiO3 R3m", "fit": 1}, "method": "One abrupt interface between two stoichiometric slabs in vacuum, at 0 K, with the film strained to the substrate. Indices are on the axes of each space group's standard setting. Each crystal was relaxed beforehand in r²SCAN+rVV10 in VASP. The learned potential PET-MAD ranked its faces and endings, and with D3 chose the arrangement, and but for magnetic metals and some other magnets set the film's thinning and inner displacements and each slab's far face, which DFT holds as they are. r²SCAN+rVV10 in our DFT code (PAW, 480 eV, dipole correction) relaxed up to 6 Å on each side of the interface, and the same atoms of each slab alone, for up to three pairs of endings. The values are those of the pair with the highest work of separation less the cost of its two cuts, which is the potential's less what the bare slabs gain in DFT. Band edges are those of the unstrained bulk crystals in HSE06, plus any spin–orbit shift from r²SCAN in VASP, lined up by the atoms' potentials in each slab's middle, and followed to the interface along any field there.", "check_against_measurements": {"summary": "The valence offsets were compared with published measurements on 103 pairs, whatever face was measured, and the conduction offsets on 40, many of them derived from measured gaps. They were 0.91 and 0.93 eV off (root mean square). Half of the valence offsets were within 0.38 eV, but 19 missed by over 1 eV, and the worst by 3.9 eV. Sorted afterwards, those with a face that is said to be made neutral by a partly filled plane, or with a warning of a field, did no better than predicting no change, and those with a gap of over 6 eV were about 1.2 eV off. The work and the dipole are unchecked. About a fifth of the library was added after this comparison: most of its magnets, ordered alloys and semimetals, every crystal of over 24 atoms, and those with Pr, Nd or a noble gas.", "properties": {"valence offset": {"bar": "missed, with a mean error in a change of 0.92 eV, against a bar of 0.35 and 1.76 for predicting no change", "least_change_taken_as_resolved": "0.95 eV"}, "conduction offset": {"bar": "missed, with a mean error in a change of 0.70 eV, against a bar of 0.35 and 1.42 for predicting no change", "least_change_taken_as_resolved": "0.95 eV"}}}, "warnings": ["Nothing tests how far the two crystals would react in time, or whether this interface could be grown. Other faces, endings or oxygen contents can give very different values."], "caution": "Some of these results are doubtful; see the notes after them.", "substrate": {"formula": "Sr2SnS4", "space_group": "Ama2", "lattice_lengths_A": [9.994, 10.327, 7.275], "face": "(010)", "cells_in_the_ending": 1, "outer_planes_before_relaxing": "Sr, S₂ at 0.7 Å, Sr at 2.0 Å, SnS₂ at 2.3 Å (the cut goes through a plane of Sr₂, and leaves it partly filled, with Sr)", "on_the_relaxed_bare_face": "each element's outermost atom lies at a depth of 0.0 Å for Sr, 0.0 Å for S and 1.7 Å for Sn", "hse06_gap_eV": 3.59, "r2scan_rvv10_gap_without_spin_orbit_coupling_eV": 3.03, "spin_orbit_coupling_included": true, "bare_ionisation_energy_eV": 5.41, "bare_electron_affinity_eV": 1.83}, "film": {"formula": "BaTiO3", "space_group": "R3m", "lattice_lengths_A": [5.654, 5.654, 6.944], "face": "(11-20)", "cells_in_the_ending": 1, "outer_planes_before_relaxing": "O, BaTiO at 1.4 Å, O₂ at 2.8 Å (the cut goes through a plane of O₂, and leaves it partly filled, with O)", "on_the_relaxed_bare_face": "each element's outermost atom lies at a depth of 0.0 Å for O, 1.0 Å for Ba and 1.2 Å for Ti", "note": "The lattice lengths are the unstrained crystal's, and the bare levels the strained film's.", "hse06_gap_eV": 3.67, "r2scan_rvv10_gap_without_spin_orbit_coupling_eV": 2.6, "spin_orbit_coupling_included": true, "bare_ionisation_energy_eV": 6.94, "bare_electron_affinity_eV": 3.27}, "fit": "3 cells of BaTiO₃(11-20) on 1 of Sr₂SnS₄(010), with [0001] along [001], in 72.7 Å² and 161 atoms; the film is strained by +4.8% and +2.1% in the plane and −0.7% along its normal", "values": {"valence_offset_eV": -1.81, "conduction_offset_eV": -1.73, "work_of_separation_J_per_m2": 0.99, "shortest_distance_across_A": 2.45, "interface_dipole_eV": -0.29, "alignment": "staggered (type II), with the lower conduction edge in BaTiO₃ and the higher valence edge in Sr₂SnS₄"}, "standard_errors": {}, "definitions": {"valence_offset_eV": "The film's valence edge less the substrate's.", "conduction_offset_eV": "The film's conduction edge less the substrate's.", "work_of_separation_J_per_m2": "The energy to part the interface into two relaxed slabs, with the film still strained.", "shortest_distance_across_A": "The shortest distance between an atom of the substrate and one of the film.", "interface_dipole_eV": "How far joining raises the film's levels against the substrate's, from where a common vacuum level puts them."}, "search": ["the learned potential PET-MAD, with D3's dispersion, relaxed 32 placings, and has a work of separation of 1.03 J/m² for this one", "Sr₂SnS₄ ends, before relaxing and in one cell of its face, in Sr, S₂ at 0.7 Å, Sr at 2.0 Å, SnS₂ at 2.3 Å (the cut goes through a plane of Sr₂, and leaves it partly filled, with Sr)", "BaTiO₃ ends, before relaxing and in one cell of its face, in O, BaTiO at 1.4 Å, O₂ at 2.8 Å (the cut goes through a plane of O₂, and leaves it partly filled, with O)"], "other_endings": [], "bonding": "shortest distance across 2.45 Å (O–Sr, the film's atom first); contacts within 1.17 times their covalent radii and 0.7 Å of both atoms' shortest: O–Sr 6.9 per nm² at 2.45–2.87 Å, Ba–S 6.9 per nm² at 3.13–3.39 Å", "structure": {"cell_A": [[7.275, 0.0, 0.0], [0.0, 9.994, 0.0], [0.0, 0.0, 53.76]], "symbols": "Sr S S Sr Sn S S S S Sn Sr S S Sr Sr S S Sr Sn S S S S Sn Sr S S Sr Sr S S Sr Sn S S S S Sn Sr S S Sr Sr S S Sr Sn S S S S Sn Sr S S Sr O Ba Ti O O O Ba Ti O O O Ba Ti O O O Ba Ti O O O Ba Ti O O O Ba Ti O O O Ba Ti O O O Ba Ti O O O Ba Ti O O O Ba Ti O O O Ba Ti O O O Ba Ti O O O Ba Ti O O O Ba Ti O O O Ba Ti O O O Ba Ti O O O Ba Ti O O O Ba Ti O O O Ba Ti O O O Ba Ti O O O Ba Ti O O", "substrate_atoms": 56, "positions_from_the_learned_potential_A": [[0.21, 0.11, 6.8], [5.87, 2.49, 6.91], [1.17, 7.4, 6.84], [3.7, 7.24, 8.32], [4.1, 2.5, 8.49], [2.45, 0.71, 8.51], [2.7, 4.45, 8.55], [5.86, 9.2, 8.96], [5.97, 5.47, 9.26], [0.11, 7.33, 9.01], [0.35, 2.99, 9.43], [5.09, 2.35, 10.7], [1.84, 7.45, 10.7], [3.58, 9.96, 11.36], [3.78, 4.91, 11.44], [1.9, 2.5, 12.01], [4.98, 7.5, 12.1], [0.28, 7.5, 13.34], [0.2, 2.5, 13.68], [6.07, 0.55, 13.71], [6.07, 4.45, 13.71], [2.44, 9.45, 14.2], [2.44, 5.55, 14.2], [3.83, 7.5, 14.23], [3.92, 2.5, 14.57], [1.34, 2.5, 15.82], [5.54, 7.5, 15.91], [7.27, 0.0, 16.54], [7.27, 5.0, 16.54], [5.54, 2.5, 17.17], [1.34, 7.5, 17.26], [3.92, 7.5, 18.5], [3.83, 2.5, 18.84], [2.44, 0.55, 18.87], [2.44, 4.45, 18.87], [6.07, 9.45, 19.37], [6.07, 5.55, 19.37], [0.2, 7.5, 19.4], [0.28, 2.5, 19.74], [4.98, 2.5, 20.98], [1.9, 7.5, 21.07], [3.69, 0.03, 21.76], [3.53, 4.87, 21.84], [1.75, 2.43, 22.32], [4.93, 7.4, 22.42], [0.26, 7.83, 23.53], [0.07, 2.4, 23.98], [6.06, 0.41, 24.13], [5.7, 4.14, 24.08], [2.52, 9.49, 24.58], [2.25, 5.7, 24.51], [3.84, 7.48, 24.56], [4.15, 2.01, 25.82], [1.15, 2.49, 26.21], [5.62, 7.58, 26.16], [7.17, 5.08, 26.45], [4.97, 4.12, 46.96], [2.55, 3.22, 45.92], [5.91, 3.31, 45.76], [5.14, 1.57, 45.81], [5.07, 4.04, 44.32], [0.32, 2.34, 44.53], [4.94, 1.54, 43.01], [1.17, 1.54, 43.08], [2.66, 3.29, 43.07], [0.25, 2.37, 41.66], [5.1, 4.03, 41.63], [2.5, 3.23, 40.24], [6.02, 3.23, 40.24], [5.08, 1.63, 40.24], [5.1, 4.04, 38.86], [0.25, 2.37, 38.82], [4.92, 1.56, 37.43], [1.17, 1.57, 37.43], [2.65, 3.29, 37.43], [0.25, 2.37, 36.05], [5.1, 4.03, 36.01], [2.5, 3.23, 34.63], [6.02, 3.23, 34.63], [5.08, 1.63, 34.63], [5.06, 4.07, 33.25], [0.22, 2.39, 33.16], [4.96, 1.54, 31.91], [1.13, 1.48, 31.74], [2.7, 3.36, 31.81], [0.3, 2.4, 30.38], [5.05, 4.08, 30.44], [2.56, 3.12, 29.04], [6.0, 3.17, 29.16], [5.18, 1.56, 29.24], [5.26, 3.8, 27.65], [2.55, 0.79, 46.96], [0.12, 9.88, 45.92], [3.49, 9.97, 45.76], [2.71, 8.24, 45.81], [2.65, 0.71, 44.32], [5.17, 9.0, 44.53], [2.51, 8.2, 43.01], [6.02, 8.21, 43.08], [0.23, 9.96, 43.07], [5.1, 9.03, 41.66], [2.67, 0.7, 41.63], [0.07, 9.89, 40.24], [3.6, 9.9, 40.24], [2.65, 8.29, 40.24], [2.67, 0.71, 38.86], [5.1, 9.03, 38.82], [2.5, 8.23, 37.43], [6.02, 8.23, 37.43], [0.23, 9.96, 37.43], [5.1, 9.03, 36.05], [2.67, 0.7, 36.01], [0.07, 9.89, 34.63], [3.6, 9.9, 34.63], [2.65, 8.29, 34.63], [2.67, 0.72, 33.27], [5.09, 9.05, 33.16], [2.48, 8.25, 31.85], [6.04, 8.25, 31.76], [0.22, 9.92, 31.85], [5.13, 9.03, 30.38], [2.67, 0.82, 30.52], [0.89, 9.48, 27.34], [3.71, 9.97, 29.24], [2.83, 8.37, 29.13], [3.17, 0.75, 27.73], [0.12, 7.45, 46.96], [4.97, 6.55, 45.92], [1.06, 6.64, 45.76], [0.29, 4.9, 45.81], [0.22, 7.37, 44.32], [2.75, 5.67, 44.53], [0.09, 4.87, 43.01], [3.6, 4.88, 43.08], [5.08, 6.62, 43.07], [2.67, 5.7, 41.66], [0.25, 7.37, 41.63], [4.92, 6.56, 40.24], [1.17, 6.56, 40.24], [0.23, 4.96, 40.24], [0.25, 7.37, 38.86], [2.67, 5.7, 38.82], [0.07, 4.9, 37.43], [3.6, 4.9, 37.43], [5.08, 6.62, 37.43], [2.67, 5.7, 36.05], [0.25, 7.37, 36.01], [4.92, 6.56, 34.63], [1.17, 6.56, 34.63], [0.23, 4.96, 34.63], [0.26, 7.36, 33.24], [2.66, 5.74, 33.14], [0.07, 4.86, 31.88], [3.66, 4.87, 31.84], [5.09, 6.63, 31.79], [2.71, 5.68, 30.27], [0.14, 7.34, 30.36], [4.9, 6.58, 29.04], [1.22, 6.42, 29.23], [0.28, 4.81, 29.02], [1.12, 6.91, 27.55]], "relaxed_positions_A": [[0.21, 0.11, 6.8], [5.87, 2.49, 6.91], [1.17, 7.4, 6.84], [3.7, 7.24, 8.32], [4.1, 2.5, 8.49], [2.45, 0.71, 8.51], [2.7, 4.45, 8.55], [5.86, 9.2, 8.96], [5.97, 5.47, 9.26], [0.11, 7.33, 9.01], [0.35, 2.99, 9.43], [5.09, 2.35, 10.7], [1.84, 7.45, 10.7], [3.58, 9.96, 11.36], [3.78, 4.91, 11.44], [1.9, 2.5, 12.01], [4.98, 7.5, 12.1], [0.28, 7.5, 13.34], [0.2, 2.5, 13.68], [6.07, 0.55, 13.71], [6.07, 4.45, 13.71], [2.44, 9.45, 14.2], [2.44, 5.55, 14.2], [3.83, 7.5, 14.23], [3.92, 2.5, 14.57], [1.34, 2.5, 15.82], [5.54, 7.5, 15.91], [7.27, 0.0, 16.54], [7.27, 5.0, 16.54], [5.54, 2.5, 17.17], [1.34, 7.5, 17.26], [3.92, 7.5, 18.5], [3.83, 2.5, 18.84], [2.44, 0.55, 18.87], [2.44, 4.45, 18.87], [6.07, 9.45, 19.37], [6.07, 5.55, 19.37], [0.2, 7.5, 19.4], [0.28, 2.5, 19.74], [4.98, 2.5, 20.98], [1.9, 7.5, 21.07], [3.68, 0.03, 21.73], [3.53, 4.88, 21.82], [1.77, 2.44, 22.36], [4.93, 7.41, 22.42], [0.26, 7.8, 23.53], [0.05, 2.41, 23.99], [6.05, 0.41, 24.14], [5.71, 4.17, 24.08], [2.5, 9.5, 24.55], [2.27, 5.69, 24.55], [3.84, 7.49, 24.57], [4.09, 2.04, 25.75], [1.09, 2.49, 26.24], [5.61, 7.61, 26.19], [7.15, 5.09, 26.47], [4.99, 4.12, 46.95], [2.56, 3.21, 45.91], [5.93, 3.3, 45.75], [5.15, 1.57, 45.8], [5.09, 4.04, 44.31], [0.34, 2.34, 44.52], [4.95, 1.53, 43.0], [1.19, 1.54, 43.07], [2.67, 3.29, 43.06], [0.26, 2.37, 41.65], [5.11, 4.03, 41.62], [2.51, 3.23, 40.23], [6.04, 3.23, 40.23], [5.1, 1.62, 40.23], [5.11, 4.03, 38.85], [0.26, 2.36, 38.81], [4.94, 1.56, 37.42], [1.19, 1.56, 37.42], [2.67, 3.29, 37.42], [0.26, 2.37, 36.04], [5.11, 4.03, 36.0], [2.51, 3.23, 34.62], [6.04, 3.23, 34.62], [5.1, 1.62, 34.62], [5.07, 4.07, 33.25], [0.23, 2.39, 33.17], [4.99, 1.54, 31.89], [1.15, 1.49, 31.74], [2.7, 3.35, 31.82], [0.31, 2.41, 30.39], [5.05, 4.09, 30.45], [2.57, 3.13, 29.03], [6.0, 3.18, 29.16], [5.18, 1.58, 29.25], [5.22, 3.83, 27.68], [2.56, 0.79, 46.95], [0.14, 9.88, 45.91], [3.5, 9.97, 45.75], [2.73, 8.23, 45.8], [2.67, 0.7, 44.31], [5.19, 9.0, 44.52], [2.53, 8.2, 43.0], [6.04, 8.2, 43.07], [0.25, 9.95, 43.06], [5.11, 9.03, 41.65], [2.69, 0.7, 41.62], [0.09, 9.89, 40.23], [3.62, 9.89, 40.23], [2.67, 8.28, 40.23], [2.69, 0.7, 38.85], [5.11, 9.03, 38.81], [2.51, 8.22, 37.42], [6.04, 8.22, 37.42], [0.25, 9.95, 37.42], [5.11, 9.03, 36.04], [2.69, 0.7, 36.0], [0.09, 9.89, 34.62], [3.62, 9.89, 34.62], [2.67, 8.28, 34.62], [2.68, 0.72, 33.26], [5.1, 9.05, 33.17], [2.49, 8.26, 31.83], [6.05, 8.24, 31.76], [0.23, 9.93, 31.86], [5.13, 9.03, 30.39], [2.67, 0.83, 30.51], [0.94, 9.47, 27.31], [3.72, 9.98, 29.23], [2.83, 8.39, 29.12], [3.2, 0.78, 27.72], [0.14, 7.45, 46.95], [4.99, 6.55, 45.91], [1.08, 6.63, 45.75], [0.3, 4.9, 45.8], [0.24, 7.37, 44.31], [2.76, 5.67, 44.52], [0.1, 4.87, 43.0], [3.61, 4.87, 43.07], [5.1, 6.62, 43.06], [2.69, 5.7, 41.65], [0.26, 7.36, 41.62], [4.94, 6.56, 40.23], [1.19, 6.56, 40.23], [0.25, 4.95, 40.23], [0.26, 7.36, 38.85], [2.69, 5.7, 38.81], [0.09, 4.89, 37.42], [3.62, 4.89, 37.42], [5.1, 6.62, 37.42], [2.69, 5.7, 36.04], [0.26, 7.36, 36.0], [4.94, 6.56, 34.62], [1.19, 6.56, 34.62], [0.25, 4.95, 34.62], [0.27, 7.36, 33.24], [2.67, 5.74, 33.15], [0.08, 4.85, 31.88], [3.66, 4.87, 31.85], [5.09, 6.63, 31.8], [2.71, 5.68, 30.28], [0.14, 7.34, 30.38], [4.9, 6.57, 29.05], [1.21, 6.42, 29.24], [0.26, 4.82, 29.03], [1.1, 6.91, 27.57]], "largest_force_eV_per_A": 0.015}, "notes_on_the_results": {"warnings": ["Sr₂SnS₄'s bare levels, and so the dipole, are those of its partly filled plane, and may be far from a real surface's. So may the line-up, where the crystals hardly bond.", "In the slab of BaTiO₃, the elements' potentials have shifted from the bulk's by amounts that differ by 0.59 eV, and their mean places its edges.", "BaTiO₃'s bare levels, and so the dipole, are those of its partly filled plane, and may be far from a real surface's. So may the line-up, where the crystals hardly bond.", "The joined cell has rearranged, moving an atom of Ba in BaTiO₃ by 2.0 Å, and another search could end elsewhere.", "The crystals have begun to react or mix, and the values include that. These atoms have lost at least half of their shortest bonds to their own crystal, and are bonded to the other: 1 Ba of BaTiO₃ (from O to S)."]}, "run_times": ["structure search with the learned potential PET-MAD and D3 (161 atoms): 382 s on 16 vCPUs (AMD EPYC).", "r²SCAN+rVV10 potentials and edges of a bulk crystal in our DFT code, 2 runs (5 to 14 atoms): 8 to 10 s each on 16 vCPUs (AMD EPYC, Intel Xeon).", "HSE06 band edges of a bulk crystal in our DFT code, 2 runs (5 to 14 atoms): 6 to 14 s each on 16 vCPUs (AMD EPYC).", "r²SCAN+rVV10 relaxation of a slab in our DFT code, 3 runs (56 to 161 atoms): 29 to 408 s each on 16 vCPUs (AMD EPYC).", "r²SCAN+rVV10 single point of a slab in our DFT code, 3 runs (56 to 161 atoms): 24 to 208 s each on 16 vCPUs (AMD EPYC)."]}